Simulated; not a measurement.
{"material": "P6₃/mmc Ti(10-11) on I-42d AgInSe₂(103)", "family": "metals on semiconductors and insulators", "design": {"substrate": "AgInSe2", "film": "Ti", "fit": 1}, "method": "One abrupt interface between two stoichiometric slabs in vacuum, at 0 K, with the film strained to the substrate. Each crystal was relaxed beforehand in r²SCAN+rVV10 in VASP. The learned potential PET-MAD ranked its faces and endings, and with D3 chose the arrangement, and but for a ferromagnet set the film's thinning and inner displacements and each slab's far face, which DFT holds as they are. r²SCAN+rVV10 in our DFT code (PAW, 480 eV, dipole correction) relaxed up to 6 Å on each side of the interface, and the same atoms of each slab alone, for up to three pairs of endings. The values are those of the pair with the highest work of separation less what its two cuts cost in the potential. Band edges are those of the unstrained bulk crystals in HSE06, plus any spin–orbit shift from r²SCAN in VASP, lined up by the atoms' potentials in each slab's middle, and followed to the interface along any field there.", "check_against_measurements": {"summary": "The barriers were compared with published measurements on 249 pairs, whatever face was measured and with a pair's two barriers related by its measured gap, and were 0.45 eV off for electrons and 0.53 for holes (root mean square), with the largest misses on wide gaps. Their differences between two substrates under one metal beat predicting none, though for electrons only narrowly without the gaps of over 5 eV, but those between two metals on one substrate didn't: they were 0.44 eV off against 0.38, though 70% of those measured at 0.2 eV or more had the right sign. The works were compared with those of 62 pairs, mostly from liquid drops on ceramics or glass and then raised by 28% (the median by which the solid metals' calculated surface energies exceed their liquids' measured surface tensions), and were 0.76 J/m² too high on average, most of all on nitrides, SiC and diamond, and their differences were worse than predicting none (1.04 against 0.54 J/m²). The dipole is unchecked. Where two metals' barriers were calculated to differ by 0.65 eV or more, the measured difference was typically a third of that, so a ranking of metals is the calculation's, and may not hold in real contacts. The 25 electron barriers that were calculated at 0.6 eV or less, with 1.5 eV or more for holes, were 0.5 eV too low on average. About a fifth of the library was added after this comparison: most of its magnets, ordered alloys and semimetals, every crystal of over 24 atoms, and those with Pr, Nd or a noble gas. Eleven electron barriers with those metals, seven of them Cr's, were then 0.77 eV off, or 0.43 without Cr on BN, which was 2.2 eV too low. Three more were stopped unfinished.", "properties": {"electron barrier": {"bar": "missed, with an error in a change of substrate of 0.63 eV, against a bar of 0.40 and 1.31 for predicting no change", "least_change_taken_as_resolved": "0.65 eV"}, "hole barrier": {"bar": "missed, with an error in a change of substrate of 0.80 eV, against a bar of 0.40 and 1.71 for predicting no change", "least_change_taken_as_resolved": "0.8 eV"}}, "failed": {"a barrier's change between two metals on one substrate": "an error of 0.44 eV, against a bar of 0.40 and 0.38 for predicting no change", "work of separation": "an error in a change of 1.04 J/m², against a bar of 0.45 and 0.54 for predicting no change"}}, "warnings": ["Nothing tests whether the two crystals would react, or whether this interface could be grown. Other faces, endings or oxygen contents can give very different values."], "caution": "Some of these results are doubtful; see the notes after them.", "substrate": {"formula": "AgInSe2", "space_group": "I-42d", "lattice_lengths_A": [6.128, 6.128, 11.779], "face": "(103)", "cells_in_the_ending": 1, "outer_planes_before_relaxing": "Se, In at 0.4 Å, Se at 0.8 Å, In at 1.3 Å", "hse06_gap_eV": 0.88, "spin_orbit_coupling_included": true, "bare_ionisation_energy_eV": 6.35, "bare_electron_affinity_eV": 5.47}, "film": {"formula": "Ti", "space_group": "P6_3/mmc", "lattice_lengths_A": [2.93, 2.93, 4.638], "face": "(10-11)", "cells_in_the_ending": 1, "outer_planes_before_relaxing": "Ti, Ti at 0.4 Å, Ti at 2.2 Å, Ti at 2.6 Å", "bare_work_function_eV": 3.77}, "fit": "4 cells of Ti(10-11) on 1 of AgInSe₂(103), with [1-210] along [010], in 66.9 Å² and 104 atoms; the film is strained by +4.6% and +3.3% in the plane and −3.9% along its normal", "values": {"electron_barrier_eV": -0.0, "hole_barrier_eV": 0.89, "work_of_separation_J_per_m2": 3.19, "shortest_distance_across_A": 2.48, "interface_dipole_eV": -1.7}, "standard_errors": {"electron_barrier_eV": 0.2, "hole_barrier_eV": 0.2}, "definitions": {"electron_barrier_eV": "The substrate's conduction edge less the Fermi level.", "hole_barrier_eV": "The Fermi level less the substrate's valence edge.", "work_of_separation_J_per_m2": "The energy to part the interface into two relaxed slabs, with the film still strained.", "shortest_distance_across_A": "The shortest distance between an atom of the substrate and one of the film.", "interface_dipole_eV": "How far joining raises the film's levels against the substrate's, from where a common vacuum level puts them.", "standard_errors": "Rough allowances for tied endings, a field in a slab or charge in r²SCAN's bands. They aren't statistical, and leave out the method's own error."}, "search": ["the learned potential PET-MAD, with D3's dispersion, relaxed 32 placings of 2 pairs of endings, and has a work of separation of 3.28 J/m² for this one", "AgInSe₂ ends, before relaxing and in one cell of its face, in Se, In at 0.4 Å, Se at 0.8 Å, In at 1.3 Å", "Ti ends, before relaxing and in one cell of its face, in Ti, Ti at 0.4 Å, Ti at 2.2 Å, Ti at 2.6 Å"], "other_endings": ["in the same DFT with AgInSe₂ ending in Ag, Se at 0.4 Å, Ag at 0.8 Å, Se at 1.2 Å, which ranks 0.12 J/m² behind: electron barrier −0.31 eV, hole barrier 1.19 eV, dipole −1.04 eV and work of separation 3.07 J/m²"], "bonding": "shortest distance across 2.48 Å (Ti–Se, the film's atom first); contacts within 1.17 times their covalent radii and 0.7 Å of both atoms' shortest: Ti–Se 19.4 per nm² at 2.48–2.79 Å, Ti–Ag 9.0 per nm² at 2.70–3.12 Å, Ti–In 4.5 per nm² at 2.87–3.01 Å", "structure": {"cell_A": [[6.128, 0.0, 0.0], [-3.064, 10.917, 0.0], [0.0, 0.0, 48.0]], "symbols": "Ag Se Ag Se In Se In Se Ag Se Ag Se In Se In Se Ag Se Ag Se In Se In Se Ag Se Ag Se In Se In Se Ag Se Ag Se In Se In Se Ag Se Ag Se In Se In Se Ag Se Ag Se In Se In Se Ti Ti Ti Ti Ti Ti Ti Ti Ti Ti Ti Ti Ti Ti Ti Ti Ti Ti Ti Ti Ti Ti Ti Ti Ti Ti Ti Ti Ti Ti Ti Ti Ti Ti Ti Ti Ti Ti Ti Ti Ti Ti Ti Ti Ti Ti Ti Ti", "substrate_atoms": 56, "positions_from_the_learned_potential_A": [[2.94, 5.35, 7.87], [1.17, 3.89, 6.97], [2.53, 2.01, 8.18], [-1.64, 10.6, 7.52], [-0.47, 8.93, 8.9], [-1.39, 6.51, 9.14], [0.09, 4.3, 9.22], [4.66, 2.22, 9.72], [0.42, 0.2, 9.87], [1.53, 9.18, 10.51], [2.87, 6.95, 11.04], [1.51, 4.75, 11.38], [3.13, 2.75, 11.75], [1.56, 0.7, 12.2], [-0.0, 9.53, 12.61], [-1.53, 7.47, 13.04], [-0.0, 5.36, 13.43], [4.56, 3.28, 13.85], [-0.0, 1.19, 14.26], [1.53, 10.0, 14.66], [3.06, 7.94, 15.09], [1.56, 5.86, 15.5], [3.06, 3.77, 15.91], [1.53, 1.72, 16.35], [-0.0, 10.52, 16.74], [-1.56, 8.44, 17.15], [-0.0, 6.35, 17.57], [4.6, 4.24, 17.96], [-0.0, 2.19, 18.39], [4.63, 0.1, 18.81], [3.06, 8.93, 19.22], [1.53, 6.88, 19.65], [3.06, 4.77, 20.05], [1.5, 2.68, 20.46], [3.06, 0.6, 20.87], [-1.53, 9.4, 21.27], [-0.0, 7.35, 21.7], [4.63, 5.26, 22.11], [-0.0, 3.18, 22.53], [4.6, 1.12, 22.96], [3.06, 9.93, 23.35], [1.5, 7.84, 23.77], [2.94, 5.62, 24.09], [1.33, 3.65, 24.71], [2.94, 1.68, 24.86], [-1.37, 10.37, 25.46], [0.27, 8.28, 26.04], [-1.87, 6.68, 26.18], [4.53, 4.74, 27.88], [4.68, 2.3, 26.75], [-2.94, 10.8, 27.45], [-0.39, 7.91, 29.38], [2.58, 8.03, 27.77], [1.56, 5.02, 28.41], [3.9, 0.76, 28.64], [1.24, 1.79, 29.51], [4.19, 5.54, 41.03], [-0.42, 3.08, 40.57], [4.19, 1.24, 39.07], [4.17, 4.28, 38.59], [-0.42, 2.57, 36.91], [-0.43, 5.55, 36.47], [4.17, 3.83, 34.76], [-0.35, 1.39, 34.25], [-0.47, 5.26, 32.54], [4.28, 2.86, 32.28], [5.58, 0.94, 31.04], [-0.22, 3.87, 30.03], [1.12, 5.54, 41.03], [2.64, 3.08, 40.57], [1.13, 1.24, 39.07], [1.11, 4.28, 38.59], [2.65, 2.57, 36.91], [2.64, 5.55, 36.47], [1.11, 3.83, 34.76], [2.68, 1.37, 34.24], [2.67, 5.13, 32.55], [1.19, 2.84, 32.16], [2.78, 0.68, 31.24], [2.97, 3.66, 30.0], [2.66, 0.08, 41.03], [1.11, 8.53, 40.57], [-0.41, 6.7, 39.07], [-0.43, 9.73, 38.59], [1.11, 8.03, 36.91], [4.17, 0.09, 36.47], [-0.42, 9.29, 34.76], [1.13, 6.87, 34.27], [1.28, 10.26, 32.83], [-0.39, 8.16, 32.05], [1.16, 6.29, 30.52], [1.49, 9.42, 30.15], [5.72, 0.08, 41.03], [-1.96, 8.53, 40.57], [2.66, 6.7, 39.07], [2.64, 9.73, 38.59], [-1.95, 8.03, 36.91], [1.11, 0.09, 36.47], [2.64, 9.29, 34.76], [4.19, 6.86, 34.35], [-2.09, 10.34, 32.68], [2.75, 7.94, 32.17], [4.12, 6.24, 30.31], [-1.89, 9.79, 29.92]], "relaxed_positions_A": [[2.94, 5.35, 7.87], [1.17, 3.89, 6.97], [2.53, 2.01, 8.18], [-1.64, 10.6, 7.52], [-0.47, 8.93, 8.9], [-1.39, 6.51, 9.14], [0.09, 4.3, 9.22], [4.66, 2.22, 9.72], [0.42, 0.2, 9.87], [1.53, 9.18, 10.51], [2.87, 6.95, 11.04], [1.51, 4.75, 11.38], [3.13, 2.75, 11.75], [1.56, 0.7, 12.2], [0.0, 9.53, 12.61], [-1.53, 7.47, 13.04], [0.0, 5.36, 13.43], [4.56, 3.28, 13.85], [0.0, 1.19, 14.26], [1.53, 10.0, 14.66], [3.06, 7.94, 15.09], [1.56, 5.86, 15.5], [3.06, 3.77, 15.91], [1.53, 1.72, 16.35], [0.0, 10.52, 16.74], [-1.56, 8.44, 17.15], [0.0, 6.35, 17.57], [4.6, 4.24, 17.96], [0.0, 2.19, 18.39], [4.63, 0.1, 18.81], [3.06, 8.93, 19.22], [1.53, 6.88, 19.65], [3.06, 4.77, 20.05], [1.5, 2.68, 20.46], [3.06, 0.6, 20.87], [-1.53, 9.4, 21.27], [0.0, 7.35, 21.7], [4.63, 5.26, 22.11], [0.0, 3.18, 22.53], [4.6, 1.12, 22.96], [3.06, 9.93, 23.35], [1.5, 7.84, 23.77], [2.88, 5.58, 24.04], [1.27, 3.66, 24.73], [3.06, 1.84, 24.92], [-1.23, 10.52, 25.84], [0.31, 8.17, 26.09], [-1.86, 6.67, 26.08], [4.57, 4.86, 27.91], [4.64, 2.29, 26.94], [-3.06, 10.69, 27.82], [-0.37, 7.68, 29.38], [2.61, 7.82, 27.81], [1.53, 5.03, 28.33], [3.37, 0.33, 28.16], [1.26, 1.96, 29.45], [4.27, 5.47, 41.06], [-0.34, 3.01, 40.61], [4.27, 1.17, 39.1], [4.25, 4.21, 38.62], [-0.34, 2.51, 36.94], [-0.35, 5.49, 36.5], [4.25, 3.77, 34.79], [-0.35, 1.32, 34.34], [-0.41, 5.15, 32.64], [4.34, 2.69, 32.22], [5.52, 0.87, 30.68], [-0.24, 3.92, 30.07], [1.2, 5.47, 41.06], [2.72, 3.01, 40.61], [1.2, 1.17, 39.1], [1.18, 4.21, 38.62], [2.72, 2.51, 36.94], [2.72, 5.49, 36.5], [1.19, 3.77, 34.79], [2.69, 1.34, 34.26], [2.7, 4.98, 32.6], [1.17, 2.75, 32.13], [2.75, 0.59, 30.99], [3.02, 3.69, 29.95], [2.73, 0.02, 41.06], [1.19, 8.47, 40.61], [-0.33, 6.63, 39.1], [-0.35, 9.67, 38.62], [1.19, 7.97, 36.94], [4.25, 0.03, 36.5], [-0.35, 9.23, 34.79], [1.16, 6.8, 34.32], [1.29, 10.33, 32.71], [-0.41, 8.15, 32.09], [1.27, 6.18, 30.58], [1.35, 9.36, 30.06], [5.8, 0.02, 41.06], [-1.88, 8.47, 40.61], [2.74, 6.63, 39.1], [2.72, 9.67, 38.62], [-1.87, 7.97, 36.94], [1.18, 0.03, 36.5], [2.72, 9.23, 34.79], [4.21, 6.77, 34.35], [-2.06, 10.43, 32.68], [2.74, 7.92, 32.23], [4.1, 6.22, 30.53], [-1.99, 9.42, 30.11]], "largest_force_eV_per_A": 0.079}, "notes_on_the_results": {"known_limit": "The crystals have begun to react or mix, which the values include, where atoms have lost at least half of their shortest bonds to their own crystal and are bonded to the other: 1 Se of AgInSe₂ (from In to Ti). Against measurements of liquid metals on crystals with a gap, this method's works of separation did worse than predicting no change. They are those of ideal, clean faces, and can be many times the measured ones, above all on diamond, SiC and nitrides. Where a line on other endings gives only their values, their warnings weren't printed. Such an ending may have a field, charge in its bands, next to no gap or rearranged atoms, as about half of those in a test of junctions did. Our DFT code often warns that a k-mesh, which is shifted off Γ, lacks the crystal's symmetry. For 107 bulk crystals with that warning, the HSE06 gaps were within 0.1 eV of VASP's. Its effect on the slabs is untested.", "warnings": ["The Fermi level has reached r²SCAN's own conduction band, whose carriers hold it back, so the barriers are less sure. The edges are read just behind the relaxed atoms.", "A negative barrier's size isn't reliable, since the edges were corrected after the charge had settled, and the k-mesh misses the band's extremum. It means that there is little or no barrier, and that the other is about the gap.", "The interface has rearranged, moving an atom of Se in AgInSe₂ by 2.7 Å. The work includes that, and another search could end elsewhere."]}, "run_times": ["structure search with the learned potential PET-MAD and D3 (104 atoms): 266 s on 16 vCPUs (AMD EPYC).", "r²SCAN+rVV10 potentials and edges of a bulk crystal in our DFT code (8 atoms): 7 s on 16 vCPUs (AMD EPYC).", "HSE06 band edges of a bulk crystal in our DFT code (8 atoms): 14 s on 16 vCPUs (AMD EPYC).", "r²SCAN+rVV10 relaxation of a slab in our DFT code, 5 runs (48 to 104 atoms): 97 to 1,012 s each on 16 vCPUs (AMD EPYC, Intel Xeon).", "r²SCAN+rVV10 single point of a slab in our DFT code, 5 runs (48 to 104 atoms): 66 to 346 s each on 16 vCPUs (AMD EPYC)."]}